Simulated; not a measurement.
{"material": "amorphous Si₇₃La₂₇ oxide", "family": "silicate, aluminate and oxynitride glasses", "design": {"Al": 0, "Mg": 0, "Sr": 0, "La": 27, "Y": 0, "Sc": 0, "Ta": 0, "Ti": 0, "nitrogen": 0}, "nominal_atomic_percent": {"Si": 25.48, "La": 9.42, "O": 65.1}, "method": "One small cell of this glass, which a learned potential quenched from the melt. r²SCAN in the DFT code relaxed the atoms without spin, in a cell whose volume the potential had set, and HSE06 was run on the result. A gap lies between a cell's highest filled and lowest empty levels at Γ, so tail and defect states count. The formation energy is from the elements' crystals and O₂ and N₂ molecules, with no correction. The quench is many orders of magnitude faster than any real melt's, and the glass has no hydrogen or pores, so a deposited film may be denser or lighter. This composition may crystallise or unmix when it is really melted.", "check_against_measurements": "None of these values has been checked against measurements.", "atoms_in_the_cell": {"La": 8, "O": 52, "Si": 20}, "shows_crystalline_order": false, "formation_energy_ev_per_atom": -3.137, "r2scan_gap_ev": 4.504, "hse06_gap_ev": 5.736, "relaxation": {"converged": true, "steps": 7, "energy_change_ev": -0.154, "largest_force_left_ev_per_angstrom": 0.053}, "structure_from_the_learned_potential": {"cubic_cell_side_angstrom": 10.666, "positions_angstrom": {"La": [[8.813, 9.395, 0.541], [3.9, 8.502, 8.667], [2.011, 5.969, 5.784], [6.016, 0.73, 7.306], [10.143, 5.755, 9.56], [0.181, 2.032, 9.882], [6.007, 6.037, 0.723], [2.021, 4.976, 2.244]], "O": [[4.112, 8.589, 3.87], [3.966, 6.802, 1.701], [2.434, 6.453, 8.356], [1.75, 9.692, 10.189], [1.817, 9.528, 5.116], [10.516, 7.83, 5.875], [4.735, 4.483, 6.478], [8.853, 3.919, 3.98], [10.49, 8.013, 9.703], [6.348, 4.737, 4.376], [3.527, 8.135, 6.404], [8.429, 6.204, 5.296], [7.821, 1.003, 5.974], [8.414, 7.48, 7.657], [1.506, 1.597, 8.162], [4.138, 1.962, 7.661], [1.18, 9.227, 7.683], [10.131, 10.406, 6.036], [10.312, 5.683, 7.199], [2.783, 9.151, 1.788], [4.983, 2.509, 4.811], [6.726, 10.022, 0.71], [3.364, 1.221, 3.215], [2.068, 7.03, 3.462], [4.174, 0.015, 5.44], [6.133, 7.544, 9.534], [4.372, 4.863, 9.082], [0.203, 2.449, 2.899], [6.088, 8.852, 7.359], [3.524, 3.4, 1.638], [1.677, 4.516, 10.046], [8.34, 6.691, 0.313], [0.761, 4.512, 4.392], [4.98, 1.264, 1.061], [10.157, 2.28, 5.45], [9.362, 1.23, 1.049], [2.495, 2.073, 5.654], [10.073, 10.527, 9.356], [4.94, 10.457, 9.451], [6.849, 1.517, 9.775], [2.349, 3.976, 7.535], [2.384, 1.095, 0.863], [7.884, 5.93, 2.695], [9.479, 8.024, 2.22], [8.932, 3.349, 9.46], [9.26, 0.545, 3.696], [0.497, 10.461, 1.969], [10.379, 5.541, 1.441], [3.608, 4.818, 4.244], [6.728, 4.037, 0.137], [6.557, 3.508, 8.215], [6.308, 6.058, 7.554]], "Si": [[9.135, 6.536, 1.762], [7.329, 3.111, 9.657], [3.628, 1.822, 1.702], [1.853, 10.23, 1.088], [3.228, 7.863, 2.695], [0.484, 9.36, 9.157], [5.502, 4.698, 7.863], [9.266, 0.903, 5.314], [6.785, 7.561, 8.019], [2.63, 2.328, 7.299], [3.436, 9.197, 5.213], [5.843, 0.455, 10.628], [4.914, 4.163, 4.888], [2.699, 4.934, 8.847], [0.579, 9.286, 6.141], [9.373, 6.779, 6.49], [10.138, 1.045, 2.432], [10.357, 3.334, 4.234], [7.884, 5.18, 4.157], [3.714, 1.475, 4.765]]}}, "structure_relaxed_by_dft": {"cubic_cell_side_angstrom": 10.666, "positions_angstrom": {"La": [[8.852, 9.454, 0.657], [3.905, 8.498, 8.724], [2.04, 5.985, 5.819], [6.013, 0.715, 7.292], [10.075, 5.747, 9.59], [0.162, 2.025, 9.805], [6.051, 6.012, 0.817], [1.989, 4.953, 2.265]], "O": [[4.048, 8.586, 3.88], [3.946, 6.786, 1.717], [2.483, 6.407, 8.336], [1.738, 9.711, 10.18], [1.775, 9.509, 5.148], [10.427, 7.871, 5.888], [4.741, 4.433, 6.453], [8.86, 3.931, 4.016], [10.501, 8.0, 9.762], [6.343, 4.749, 4.353], [3.537, 8.196, 6.442], [8.4, 6.198, 5.348], [7.825, 1.026, 5.949], [8.377, 7.404, 7.736], [1.461, 1.592, 8.059], [4.102, 1.91, 7.574], [1.137, 9.193, 7.701], [10.122, 10.453, 6.101], [10.334, 5.715, 7.21], [2.792, 9.119, 1.741], [4.993, 2.508, 4.749], [6.718, 9.975, 0.669], [3.385, 1.234, 3.151], [2.02, 7.029, 3.449], [4.155, 0.032, 5.398], [6.064, 7.46, 9.582], [4.328, 4.729, 9.05], [0.238, 2.526, 2.928], [6.086, 8.817, 7.439], [3.532, 3.422, 1.592], [1.62, 4.448, 9.967], [8.339, 6.737, 0.376], [0.751, 4.566, 4.443], [5.09, 1.33, 1.06], [10.173, 2.306, 5.475], [9.41, 1.274, 1.079], [2.477, 2.081, 5.559], [10.05, 10.516, 9.367], [4.924, 10.489, 9.454], [6.907, 1.488, 9.753], [2.328, 3.967, 7.45], [2.503, 1.084, 0.78], [7.919, 5.963, 2.736], [9.535, 8.039, 2.291], [8.925, 3.354, 9.419], [9.34, 0.573, 3.706], [0.594, 10.545, 1.98], [10.386, 5.556, 1.452], [3.618, 4.834, 4.238], [6.73, 4.044, 0.087], [6.555, 3.458, 8.182], [6.253, 6.019, 7.57]], "Si": [[9.174, 6.576, 1.8], [7.329, 3.097, 9.624], [3.69, 1.854, 1.65], [1.913, 10.256, 1.069], [3.196, 7.844, 2.697], [0.464, 9.344, 9.18], [5.476, 4.633, 7.86], [9.278, 0.936, 5.326], [6.74, 7.494, 8.078], [2.6, 2.313, 7.205], [3.404, 9.222, 5.223], [5.872, 0.448, 10.614], [4.916, 4.152, 4.866], [2.676, 4.873, 8.806], [0.528, 9.295, 6.169], [9.35, 6.781, 6.53], [10.211, 1.106, 2.445], [10.368, 3.372, 4.277], [7.885, 5.196, 4.179], [3.72, 1.488, 4.703]]}}, "run_times": ["a learned potential's quench at 7 K/ps in LAMMPS, 4 melts to a run, 4 runs (401 atoms): 4,467 to 4,657 s each on 4 vCPUs (AMD EPYC, Intel Xeon).", "a learned potential's quench of 6 small cells in LAMMPS (80 atoms): 270 s on 4 vCPUs (Intel Xeon).", "r²SCAN relaxation, 6 runs (78 to 83 atoms): 27 to 140 s each on 16 vCPUs (AMD EPYC, Intel Xeon).", "r²SCAN single point, 6 runs (78 to 83 atoms): 6 to 14 s each on 16 vCPUs (AMD EPYC, Intel Xeon).", "HSE06 single point, 6 runs (78 to 83 atoms): 15 to 59 s each on 16 vCPUs (AMD EPYC, Intel Xeon)."]}